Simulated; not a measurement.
{"material": "Fm-3m Ag(111) on I4₁/amd YPO₄(110)", "family": "metals on semiconductors and insulators", "design": {"substrate": "YPO4", "film": "Ag", "fit": 1}, "method": "One abrupt interface between two stoichiometric slabs in vacuum, at 0 K, with the film strained to the substrate. Indices are on the axes of each space group's standard setting. Each crystal was relaxed beforehand in r²SCAN+rVV10 in VASP. The learned potential PET-MAD ranked its faces and endings, and with D3 chose the arrangement, and but for magnetic metals and some other magnets set the film's thinning and inner displacements and each slab's far face, which DFT holds as they are. r²SCAN+rVV10 in our DFT code (PAW, 480 eV, dipole correction) relaxed up to 6 Å on each side of the interface, and the same atoms of each slab alone, for up to three pairs of endings. The values are those of the pair with the highest work of separation less the cost of its two cuts, which is the potential's less what the bare slabs gain in DFT. Band edges are those of the unstrained bulk crystals in HSE06, plus any spin–orbit shift from r²SCAN in VASP, lined up by the atoms' potentials in each slab's middle, and followed to the interface along any field there.", "check_against_measurements": {"summary": "The barriers were compared with published measurements on 249 pairs, whatever face was measured and with a pair's two barriers related by its measured gap, and were 0.45 eV off for electrons and 0.53 for holes (root mean square), with the largest misses on wide gaps. Their differences between two substrates under one metal beat predicting none, though for electrons only narrowly without the gaps of over 5 eV, but those between two metals on one substrate didn't: they were 0.44 eV off against 0.38, though 70% of those measured at 0.2 eV or more had the right sign. The works were compared with those of 62 pairs, mostly from liquid drops on ceramics or glass and then raised by 28% (the median by which the solid metals' calculated surface energies exceed their liquids' measured surface tensions), and were 0.76 J/m² too high on average, most of all on nitrides, SiC and diamond, and their differences were worse than predicting none (1.04 against 0.54 J/m²). The dipole is unchecked. Where two metals' barriers were calculated to differ by 0.65 eV or more, the measured difference was typically a third of that, so a ranking of metals is the calculation's, and may not hold in real contacts. The 25 electron barriers that were calculated at 0.6 eV or less, with 1.5 eV or more for holes, were 0.5 eV too low on average. About a fifth of the library was added after this comparison: most of its magnets, ordered alloys and semimetals, every crystal of over 24 atoms, and those with Pr, Nd or a noble gas. Eleven electron barriers with those metals, seven of them Cr's, were then 0.77 eV off, or 0.43 without Cr on BN, which was 2.2 eV too low. Three more were stopped unfinished.", "properties": {"electron barrier": {"bar": "missed, with an error in a change of substrate of 0.63 eV, against a bar of 0.40 and 1.31 for predicting no change", "least_change_taken_as_resolved": "0.65 eV"}, "hole barrier": {"bar": "missed, with an error in a change of substrate of 0.80 eV, against a bar of 0.40 and 1.71 for predicting no change", "least_change_taken_as_resolved": "0.8 eV"}}, "failed": {"a barrier's change between two metals on one substrate": "an error of 0.44 eV, against a bar of 0.40 and 0.38 for predicting no change", "work of separation": "an error in a change of 1.04 J/m², against a bar of 0.45 and 0.54 for predicting no change"}}, "warnings": ["Nothing tests how far the two crystals would react in time, or whether this interface could be grown. Other faces, endings or oxygen contents can give very different values."], "caution": "Some of these results are doubtful; see the notes after them.", "substrate": {"formula": "YPO4", "space_group": "I4_1/amd", "lattice_lengths_A": [6.861, 6.861, 6.022], "face": "(110)", "cells_in_the_ending": 1, "outer_planes_before_relaxing": "O₂, YP at 0.9 Å, O₂ at 1.7 Å, O₂ at 2.4 Å", "on_the_relaxed_bare_face": "each element's outermost atom lies at a depth of 0.0 Å for O, 0.8 Å for P and 1.0 Å for Y", "hse06_gap_eV": 7.87, "r2scan_rvv10_gap_without_spin_orbit_coupling_eV": 6.61, "spin_orbit_coupling_included": true, "bare_ionisation_energy_eV": 8.97, "bare_electron_affinity_eV": 1.1}, "film": {"formula": "Ag", "space_group": "Fm-3m", "lattice_lengths_A": [4.083, 4.083, 4.083], "face": "(111)", "cells_in_the_ending": 1, "outer_planes_before_relaxing": "Ag, Ag at 2.4 Å", "note": "The lattice lengths are the unstrained crystal's, and the bare levels the strained film's.", "bare_work_function_eV": 4.51}, "fit": "4 cells of Ag(111) on 1 of YPO₄(110), with [1-10] along [1-1-1], in 29.2 Å² and 68 atoms; the film is strained by +4.3% and −3.0% in the plane and −0.3% along its normal", "values": {"electron_barrier_eV": 3.27, "hole_barrier_eV": 4.6, "work_of_separation_J_per_m2": 0.58, "shortest_distance_across_A": 2.41, "interface_dipole_eV": 0.14}, "standard_errors": {}, "definitions": {"electron_barrier_eV": "The substrate's conduction edge less the Fermi level.", "hole_barrier_eV": "The Fermi level less the substrate's valence edge.", "work_of_separation_J_per_m2": "The energy to part the interface into two relaxed slabs, with the film still strained.", "shortest_distance_across_A": "The shortest distance between an atom of the substrate and one of the film.", "interface_dipole_eV": "How far joining raises the film's levels against the substrate's, from where a common vacuum level puts them."}, "search": ["the learned potential PET-MAD, with D3's dispersion, relaxed 32 placings, and has a work of separation of 0.70 J/m² for this one", "YPO₄ ends, before relaxing and in one cell of its face, in O₂, YP at 0.9 Å, O₂ at 1.7 Å, O₂ at 2.4 Å"], "other_endings": [], "bonding": "shortest distance across 2.41 Å (Ag–O, the film's atom first); contacts within 1.17 times their covalent radii and 0.7 Å of both atoms' shortest: Ag–O 6.8 per nm² at 2.41–2.42 Å, Ag–Y 6.8 per nm² at 3.50–3.52 Å", "structure": {"cell_A": [[5.71, 0.0, 0.0], [-2.534, 5.117, 0.0], [0.0, 0.0, 44.8]], "symbols": "O O Y P O O O O Y P O O O O Y P O O O O Y P O O O O Y P O O O O Y P O O O O Y P O O O O Y P O O Ag Ag Ag Ag Ag Ag Ag Ag Ag Ag Ag Ag Ag Ag Ag Ag Ag Ag Ag Ag", "substrate_atoms": 48, "positions_from_the_learned_potential_A": [[4.5, 1.25, 7.19], [-1.32, 3.86, 7.18], [0.32, 5.11, 8.19], [4.44, 2.56, 7.99], [3.17, 2.28, 8.88], [0.0, 2.84, 8.89], [1.24, 0.35, 9.7], [1.93, 4.77, 9.7], [1.59, 2.56, 10.52], [5.71, 0.0, 10.54], [-0.21, 1.26, 11.39], [3.38, 3.85, 11.39], [0.53, 3.85, 12.11], [2.64, 1.26, 12.11], [-1.27, 2.56, 12.97], [2.85, 0.0, 12.97], [-0.91, 4.75, 13.82], [4.08, 0.36, 13.82], [2.82, 2.92, 14.54], [0.36, 2.19, 14.54], [-0.0, 0.0, 15.39], [1.59, 2.56, 15.39], [1.37, 3.82, 16.24], [1.81, 1.3, 16.24], [4.66, 1.3, 16.97], [-1.49, 3.82, 16.97], [2.85, 0.0, 17.82], [-1.27, 2.56, 17.82], [3.22, 2.19, 18.67], [-0.04, 2.92, 18.67], [1.23, 0.36, 19.39], [1.95, 4.75, 19.39], [1.59, 2.56, 20.24], [-0.0, 0.0, 20.24], [-0.22, 1.26, 21.11], [3.39, 3.86, 21.11], [0.55, 3.85, 21.86], [2.63, 1.26, 21.86], [4.44, 2.56, 22.66], [0.32, 5.12, 22.71], [-0.91, 4.75, 23.56], [4.08, 0.37, 23.56], [2.84, 2.93, 24.28], [0.33, 2.2, 24.29], [-2.53, 5.12, 25.07], [1.59, 2.56, 25.13], [1.41, 3.84, 25.96], [1.78, 1.27, 25.94], [2.6, 2.77, 37.62], [1.15, 3.67, 35.28], [0.97, 2.02, 32.95], [2.35, 2.91, 30.62], [0.89, 3.83, 28.29], [-0.26, 2.77, 37.62], [-1.7, 3.67, 35.28], [3.82, 2.02, 32.95], [-0.49, 2.94, 30.62], [3.76, 3.83, 28.3], [3.87, 0.22, 37.62], [2.42, 1.11, 35.28], [-0.3, 4.57, 32.95], [3.62, 0.36, 30.61], [2.16, 1.25, 28.29], [1.01, 0.22, 37.62], [-0.43, 1.11, 35.28], [2.55, 4.57, 32.95], [0.77, 0.37, 30.63], [5.01, 1.28, 28.3]], "relaxed_positions_A": [[4.5, 1.25, 7.19], [-1.32, 3.86, 7.18], [0.32, 5.11, 8.19], [4.44, 2.56, 7.99], [3.17, 2.28, 8.88], [0.0, 2.84, 8.89], [1.24, 0.35, 9.7], [1.93, 4.77, 9.7], [1.59, 2.56, 10.52], [5.71, 0.0, 10.54], [-0.21, 1.26, 11.39], [3.38, 3.85, 11.39], [0.53, 3.85, 12.11], [2.64, 1.26, 12.11], [-1.27, 2.56, 12.97], [2.85, 0.0, 12.97], [-0.91, 4.75, 13.82], [4.08, 0.36, 13.82], [2.82, 2.92, 14.54], [0.36, 2.19, 14.54], [0.0, 0.0, 15.39], [1.59, 2.56, 15.39], [1.37, 3.82, 16.24], [1.81, 1.3, 16.24], [4.66, 1.3, 16.97], [-1.49, 3.82, 16.97], [2.85, 0.0, 17.82], [-1.27, 2.56, 17.82], [3.22, 2.19, 18.67], [-0.04, 2.92, 18.67], [1.23, 0.36, 19.39], [1.95, 4.75, 19.39], [1.59, 2.56, 20.24], [0.0, 0.0, 20.24], [-0.22, 1.26, 21.1], [3.39, 3.85, 21.09], [0.55, 3.86, 21.84], [2.63, 1.26, 21.84], [4.44, 2.56, 22.68], [0.32, 5.12, 22.69], [-0.92, 4.75, 23.54], [4.09, 0.37, 23.54], [2.85, 2.92, 24.26], [0.33, 2.2, 24.27], [-2.53, 5.12, 25.1], [1.59, 2.56, 25.12], [1.41, 3.84, 25.93], [1.78, 1.27, 25.92], [2.59, 2.77, 37.61], [1.15, 3.67, 35.27], [0.96, 2.01, 32.94], [2.36, 2.9, 30.62], [0.87, 3.83, 28.29], [-0.26, 2.77, 37.61], [-1.71, 3.67, 35.27], [3.81, 2.01, 32.94], [-0.49, 2.93, 30.62], [3.74, 3.84, 28.31], [3.86, 0.21, 37.61], [2.41, 1.11, 35.27], [-0.31, 4.57, 32.94], [3.62, 0.35, 30.62], [2.15, 1.25, 28.3], [1.0, 0.21, 37.61], [-0.44, 1.11, 35.27], [2.54, 4.57, 32.94], [0.77, 0.37, 30.62], [5.0, 1.28, 28.31]], "largest_force_eV_per_A": 0.048}, "notes_on_the_results": {"known_limit": "Against measurements of liquid metals on crystals with a gap, this method's works of separation did worse than predicting no change. They are those of ideal, clean faces, and can be many times the measured ones, above all on diamond, SiC and nitrides. "}, "run_times": ["structure search with the learned potential PET-MAD and D3 (68 atoms): 145 s on 16 vCPUs (AMD EPYC).", "r²SCAN+rVV10 potentials and edges of a bulk crystal in our DFT code (12 atoms): 15 s on 16 vCPUs (Intel Xeon).", "HSE06 band edges of a bulk crystal in our DFT code (12 atoms): 9 s on 16 vCPUs (AMD EPYC).", "r²SCAN+rVV10 relaxation of a slab in our DFT code, 3 runs (20 to 68 atoms): 24 to 271 s each on 16 vCPUs (AMD EPYC, Intel Xeon).", "r²SCAN+rVV10 single point of a slab in our DFT code, 3 runs (20 to 68 atoms): 38 to 98 s each on 16 vCPUs (Intel Xeon)."]}